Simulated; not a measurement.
{"formula": "Ga6Ge5", "space_group": "R-3c", "property": "relaxed structure and formation energy", "method": {"name": "r²SCAN", "program": "dft", "known_error": "On alloys and other crystals with few anions or none in our tests, it missed measured formation enthalpies by 0.05 eV per atom and volumes by 1.5% on average. Its competing phases and elements may have used any of our builds. Put on one zero, their energies agreed within 0.13 meV per atom in nine of ten, but about one magnetic run in fifty ended in another state."}, "notes": ["A learned potential took the relaxation's first steps, and DFT finished it. No distortion of lower symmetry was looked for, except any that an order of spins or orbitals brings, so the crystal may be unstable against one.", "The hull is built from a list of measured and predicted phases of these elements, in the same method. Most of those were relaxed by a learned potential and then loosely by DFT, which in a few left the potential's cell as it was.", "A label such as Ge1 counts that element's sites, in the structure's order.", "The formation energy is relative to α-Ga and diamond Ge.", "Our list of phases has no other structure of this formula, so none was compared."], "caution": "Some of these results are doubtful; see the notes after them.", "values": {"formation_energy_eV_per_atom": 0.07, "energy_above_hull_meV_per_atom": 70, "cohesive_energy_eV_per_atom": 3.24, "band_gap_eV": 0.0, "states_at_fermi_level_per_eV_per_atom": 0.003, "unenhanced_sommerfeld_coefficient_mJ_per_K2_per_mol_of_atoms": 0.007, "density_g_per_cm3": 5.87, "volume_Å3_per_atom": 20.1, "magnetic_order": "none", "dimensions_of_bonding": 3, "is_polar": false, "nearest_neighbours_Å": {"Ge–Ge": 2.45, "Ga–Ge": 2.5}, "neighbours": {"Ga": "4 Ge at 2.50 to 2.67 Å and 1 Ga at 2.69 Å", "Ge1": "1 Ge at 2.45 Å and 3 Ga at 2.50 Å", "Ge2": "6 Ga (2 at 2.55, 2 at 2.62 and 2 at 2.67 Å)"}, "lowest_mixture_of_other_formulas": [{"formula": "Ga", "share_of_atoms": 0.545}, {"formula": "Ge", "share_of_atoms": 0.455}], "energy_above_that_mixture_meV_per_atom": 70}, "structure": {"cell": {"a": 11.496, "c": 11.593}, "sites": [["Ga", "36f", 0.0787, 0.2393, 0.4061], ["Ge", "12c", 0, 0, 0.1442], ["Ge", "18e", 0.3564, 0, 0.25]], "relaxed_in": "r²SCAN", "before_relaxation": {"source": "a guess, made by putting other elements into another crystal's structure, and relaxing or resizing it with learned potentials", "space_group": "R-3c", "cell": {"a": 11.494, "c": 11.607}, "sites": [["Ga", "36f", 0.0776, 0.239, 0.4071], ["Ge", "12c", 0, 0, 0.1441], ["Ge", "18e", 0.3544, 0, 0.25]]}}, "notes_on_the_results": {"notes": ["The states at the Fermi level are averaged over about 0.1 eV. The mesh of k-points doesn't resolve so few, so they and the Sommerfeld coefficient are only rough.", "The relaxed crystal is itself among the listed phases, one built by analogy with a form of Al₆Ge₅.", "No moments survive from a start with parallel spins.", "It has no gap, as the valence and conduction bands overlap, by at least 0.04 eV.", "Its bands, in r²SCAN, touch or overlap only slightly, and that functional can close a real gap."]}, "run_times": {"relaxation_and_ground_state": ["The learned potential PET-MAD, first guess at the structure, which DFT may not use (22 atoms): 10 s on 4 vCPUs (Intel Xeon).", "r²SCAN single point, 2 runs (22 atoms): 18 s (3×3×3 k-mesh, spin-polarised) and 21 s (100 k-points) on 4 vCPUs (AMD EPYC).", "r²SCAN relaxation (22 atoms, 54 k-points, 4 steps): 11 s on 16 vCPUs (AMD EPYC).", "r²SCAN single point with band energies, 4 runs (22 atoms, 54 k-points): from 10 s (bands at 18 k-points) to 42 s (bands at 228 k-points) on 16 vCPUs, summing to 1.7 min.", "Together these used 34 vCPU-minutes."]}}